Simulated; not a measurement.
{"formula": "HfO(SO4)", "space_group": "Pnma", "property": "Bader charges", "method": {"name": "r²SCAN, with Bader's analysis of the density", "program": "our DFT code", "known_error": "In our tests on over 100 crystals, our DFT code's and VASP's mean charges of an element differed by 0.01 e in the median, and by about 0.3 e at most, in perchlorates, where our DFT code's match a calculation with all the electrons."}, "notes": ["Sites are numbered by element in the order of the structure's list, and are given only where an element's atoms differ by 0.05 e or more.", "A Bader charge is not an oxidation state: in a salt it's usually smaller, and in an alloy it also counts how the atoms share the space.", "Our own script averages the atoms' charges, and gives any maximum of the density on a bond between two like atoms of a non-metal or metalloid to those atoms.", "The values leave out spin–orbit coupling.", "The remaining notes are on the crystal's structure and ground state.", "The gap in r²SCAN is typically 20 to 30% too narrow, by our tests."], "structure": {"cell": {"a": 11.591, "b": 5.527, "c": 6.923}, "sites": [["Hf", "4c", 0.0606, 0.25, 0.1619], ["S", "4c", 0.3461, 0.25, 0.9737], ["O", "4a", 0, 0, 0], ["O", "4c", 0.2247, 0.25, 0.037], ["O", "4c", 0.4191, 0.25, 0.1483], ["O", "8d", 0.1323, 0.5304, 0.3617]], "relaxed_in": "r²SCAN", "starting_structure": "a guess, made by putting other elements into another crystal's structure, and relaxing or resizing it with learned potentials"}, "values": {"mean_charges_e": {"Hf": 2.8, "S": 4.19, "O": -1.4}, "charges_of_unlike_sites_e": {"O1": -1.25, "O2": -1.43, "O3": -1.43, "O4": -1.44}, "mean_basin_volumes_Å3": {"Hf": 10.3, "S": 3.4, "O": 17.0}}, "ground_state": {"method": "r²SCAN", "program": "our DFT code", "energy_above_hull_meV_per_atom": 8, "magnetic_order": "none"}, "notes_on_the_results": {"notes": ["The basins leave out 11% of the cell, where the density is under 0.001 electrons per bohr³."]}, "run_times": {"this_property": ["Our DFT code, r²SCAN single point with Bader charges (28 atoms, 80 k-points): 33 s on 16 vCPUs (AMD EPYC)."]}}